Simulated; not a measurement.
{"reaction": "Al(CH3)2Cl + AlI3 → Al(CH3)2I + AlClI2", "what": "Exchange of ligands in the gas: Cl on Al changes places with I on the Al of AlI3.", "about": "One reaction of two uncharged molecules in the gas. The first is a precursor for atomic layer or chemical vapour deposition, a fragment of one or the product of its earlier exchanges, and the other a co-reactant, etchant, by-product or radical that it may meet. Such reactions run where doses overlap, and are only analogues of those on a surface. The reaction was listed by rule, so the same pair may react faster in another way, and its molecules may never have been made. Each is taken as a monomer, though some, such as BH3 and many of Al's, dimerise. Formulas show which atoms are joined, and no multiple bonds.", "method": {"program": "PySCF 2.15.1, in Gaussian basis sets with density fitting. Elements beyond Kr have scalar-relativistic core potentials, and lighter ones no relativity.", "search": "The learned potential OrbMol-v2 searched each molecule's shapes, conformers and spins. It sought the path from random guesses with the bonds half made, and by drawing the free molecules together, and followed each saddle down on both sides. Isomers of one complex are taken to interconvert freely.", "structures": "The lowest few forms of each molecule and the lowest path's saddles were relaxed in ωB97X-D3(BJ), in def2-TZVP with def2-SVP on C and H. So were that path's intermediates, and the reactants' complex and the deepest one where the potential binds them by over 34 kJ/mol, in one whole spin. That functional also gave the harmonic vibrations (by finite differences), the dipoles, the Mayer bond orders and the Hirshfeld charges, whose free atoms are spherical, spin-restricted Hartree–Fock ones.", "energies": "Single points on those structures in def2-TZVPD, with no counterpoise correction. ωB97M-V is the main method, and each molecule has the spin that is lowest in it. Open shells are unrestricted, and so is a singlet saddle, pair's complex or molecule with a partly filled d shell, where ωB97X-D3(BJ) finds that lower. Those states were tested for stability only in that functional, from which the others start. The d⁰ molecules of Cr, Ru and Os were tested too, unless a doubt says otherwise, but are taken as open shells only where all four functionals prefer that by 8 kJ/mol or more, since exact exchange favours it. Other singlet molecules are restricted and untested. r²SCAN has no exact exchange, and usually puts barriers too low. Spin–orbit coupling is left out, but for the levels of free O, OH and halogen atoms, which are from separate first-order PBE0 runs in our DFT code.", "CCSD(T)": "On restricted Hartree–Fock orbitals with a frozen core, in def2-TZVPP, plus MP2's change on going to def2-QZVPP. It isn't extrapolated to a complete basis. Transition metals' outer s and p shells, and the d shells of Ga to Br and In to I, are correlated in these valence bases with no counterpoise correction, which overbinds their saddles and complexes (by up to 26 kJ/mol, or 39%, in a few tests in MP2).", "thermal_terms": "Ideal gases at 1 bar, of rigid rotors with unscaled harmonic vibrations, each in one conformer. The entropy of modes under about 100 cm⁻¹ is damped by Grimme's formula. All the methods share these terms.", "rates": "Transition-state theory from the free reactants over each saddle, with Eckart's tunnelling. That is in series with their meeting, as hard spheres 5 Å across, and with the products' parting, by detailed balance with such a meeting (or for a single product, with its falling apart at kT/h). They're forward rates, in the limit of high pressure, with any complex in a steady state. An error of 10 kJ/mol changes one eightfold at 300 °C. The shared entropies' error can be tenfold too, and isn't in the spread."}, "known_errors": ["Against measurements on small molecules, ωB97M-V missed three of our five marks. Its reaction enthalpies are off by 7 kJ/mol on average (8%) in 27 cases with no transition metal, which passed, and by 20 (24%) in 14 with one, which missed. Its 16 rates of abstraction are off threefold on average, which passed. Its 12 other rates are off twentyfold, and their changes between like cases by 106%, which missed. The worst are its only two of transition metals: Ti(NMe2)4 with NH3 is ten million times too slow, for no known reason, and Fe(CO)4 with H2, which changes spin, 20,000 times too fast. Its 20 activation energies are off by 7 kJ/mol (42%), which missed. In that order CCSD(T), which lacks that Ti case, is off by 6%, 16%, elevenfold, eightfold and 21%. Four more cases have no calculated rate. Nearly all the rates are of silanes and germanes, and none is of Mo, W, Ru, Rh or Ir, nor of an exchange between centres, a silylation, an addition to an oxo or a transfer of O.", "In 47 random cases with a rate, most of them small, a separate search from other random starts gave one over ten times higher in 1 (2%), by 300,000 times, and over ten times lower in 2.", "DFT refines only the potential's lowest saddle for a stage, unless that fails. "], "molecules": {"Al(CH3)2Cl": {"spin": "singlet", "reacting_bonds": ["Al–Cl 2.11 Å, order 1.14"], "charges_e": ["Al +0.58"], "dipole_D": 2.18, "symmetry_number": 2}, "AlI3": {"spin": "singlet", "reacting_bonds": ["Al–I 2.43 Å, order 1.29"], "charges_e": ["Al +0.35"], "dipole_D": 0.01, "symmetry_number": 6}, "Al(CH3)2I": {"spin": "singlet", "reacting_bonds": ["Al–I 2.47 Å, order 1.13"], "charges_e": ["Al +0.53"], "dipole_D": 2.25, "symmetry_number": 2}, "AlClI2": {"spin": "singlet", "reacting_bonds": ["Al–Cl 2.07 Å, order 1.26"], "charges_e": ["Al +0.41"], "dipole_D": 0.55, "symmetry_number": 2}}, "reaction_enthalpy_at_298_K_kJ_mol": {"ωB97M-V": 2.5, "PW6B95-D3(BJ)": 4.7, "PBE0-D3(BJ)": 3.7, "r²SCAN-D4": 2.6, "CCSD(T)": 2.7, "range": "2.2 kJ/mol, of values near zero", "signs": "agree"}, "of_which_zero_point_kJ_mol": 0.3, "reaction_entropy_at_298_K_J_mol_K": 11.6, "ωB97M-V_reaction_free_energy_at_1_bar_kJ_mol": {"100 °C": -1.9, "200 °C": -3.3, "300 °C": -4.8, "400 °C": -6.2}, "paths": [{"whole_spin": "singlet", "tries": 64, "path": "The lowest found. A lower one may exist.", "stages": [{"no_barrier": "On the potential the free reactants can fall together into an intermediate with both the old and the new bonds with no barrier. ωB97X-D3(BJ) single points at 22 places on that approach, from +2 to -158 kJ/mol over those molecules in their lowest spins, show none over 4 kJ/mol, though one between two of them wouldn't show, and that functional and basis tend to bind more than ωB97M-V does."}, {"no_barrier": "On the potential the free products can fall together into an intermediate with both the old and the new bonds with no barrier. ωB97X-D3(BJ) single points at 22 places on that approach, from +2 to -162 kJ/mol over those molecules in their lowest spins, show none over 4 kJ/mol, though one between two of them wouldn't show, and that functional and basis tend to bind more than ωB97M-V does."}], "lowest_complexes_found": [{"what": "an intermediate with both the old and the new bonds", "enthalpy_over_the_free_reactants_at_298_K_kJ_mol": {"ωB97M-V": -118.9, "PW6B95-D3(BJ)": -123.7, "PBE0-D3(BJ)": -124.9, "r²SCAN-D4": -114.4, "range": "10.5 kJ/mol, 9% of their mean size", "signs": "agree"}, "entropy_at_298_K_J_mol_K": -174.3, "parting": ["Al–Cl 2.33 Å, order 0.58", "Al–I 2.58 Å, order 0.79"], "forming": ["Al–I 2.67 Å, order 0.58", "Al–Cl 2.24 Å, order 0.74"], "charge_on_the_first_reactants_atoms_e": 0.03}, {"what": "the reactants' complex", "enthalpy_over_the_free_reactants_at_298_K_kJ_mol": {"ωB97M-V": -85.7, "PW6B95-D3(BJ)": -93.2, "PBE0-D3(BJ)": -96.1, "r²SCAN-D4": -86.4, "range": "10.4 kJ/mol, 12% of their mean size", "signs": "agree"}, "entropy_at_298_K_J_mol_K": -186.9, "parting": ["Al–Cl 2.11 Å, order 1.19", "Al–I 2.59 Å, order 0.75"], "forming": ["Al–I 2.62 Å, order 0.65", "Al–Cl 4.38 Å, order 0.00"], "other_bonds_between_the_two": ["Al–Al 2.80 Å, order 0.17", "C–Al 2.07 Å, order 0.73"], "charge_on_the_first_reactants_atoms_e": 0.0}]}], "rates": {"no_saddle": "The methods enter only by the reaction's free energy, so their agreement says nothing of the rate's error.", "°C": [100, 200, 300, 400], "log10_rate_constant_cm3_per_molecule_and_s": {"ωB97M-V": [-9.8, -9.7, -9.7, -9.6], "PW6B95-D3(BJ)": [-10.0, -9.8, -9.7, -9.7], "PBE0-D3(BJ)": [-9.9, -9.8, -9.7, -9.6], "r²SCAN-D4": [-9.8, -9.7, -9.7, -9.6], "CCSD(T)": [-9.8, -9.7, -9.7, -9.6], "range": [0.2, 0.1, 0.0, 0.1]}, "ωB97M-V_log10_chance_per_collision": [-0.2, -0.2, -0.2, -0.1], "ωB97M-V_limited_at_300_°C_by": "the reactants' meeting, so this is only a ceiling, and the need to line up can make the real rate far lower"}, "run_times": ["search over shapes, conformers and spins, with the learned potential OrbMol-v2, 4 runs (4 to 10 atoms): 13 to 28 s each on 4 vCPUs (AMD EPYC).", "ωB97X-D3(BJ) relaxations and vibrations, and single points in four functionals, in PySCF, 2 runs (10 atoms): 141 to 277 s each on 4 vCPUs (AMD EPYC).", "ωB97X-D3(BJ) relaxations and vibrations, and single points in four functionals, in PySCF, 2 runs (4 atoms): 91 to 127 s each on 8 vCPUs (AMD EPYC).", "search for a reaction's path, with the learned potential OrbMol-v2 (14 atoms): 246 s on 16 vCPUs (AMD EPYC).", "ωB97X-D3(BJ) single points along a path, in PySCF, 2 runs (14 atoms): 340 to 392 s each on 16 vCPUs (AMD EPYC).", "ωB97X-D3(BJ) relaxation of a complex, its vibrations, and single points in four functionals, in PySCF, 2 runs (14 atoms): 888 to 982 s each on 16 vCPUs (AMD EPYC).", "CCSD(T) in a triple-zeta basis, and MP2 in that and a quadruple-zeta one, in PySCF, 4 runs (4 to 10 atoms): 167 to 289 s each on 8 vCPUs (AMD EPYC)."]}